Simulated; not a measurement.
{"series": "The 180° wall on (010), with the tetragonal pattern kept and the polar layers shifted by half a cell, moving so that each oxygen stays within its own tetrahedron of cations, in bulk HfO₂ that is strained across its polar axis", "what_changes": "the strain along b", "about": "These values are gathered from the members' own records, and the series may have further members that aren't given here. A pair of members is compared in the methods that have both. The methods disagree on it if two put it in opposite orders, each by more than any stated margin, and it's otherwise too close to tell if one is within that margin. Signs are counted likewise. A percentage is null where the mean size is within the margin. Agreement between methods doesn't show that they're right.", "quantities": [{"quantity": "the wall's energy, in mJ/m²", "methods_and_checks": ["Plane-wave PAW DFT at 0 K in the DFT code. r²SCAN+rVV10, r²SCAN and PBEsol each have their own structures, and the LDA and HSE06 are single points on the first's, scaled to their own lattices. No directly measured wall energy was found to check these against."], "members": [{"member": "−3%", "r²SCAN+rVV10": 501.9, "r²SCAN": 470.7, "PBEsol": 463.3, "LDA": 496.6, "HSE06": 441.4}, {"member": "−1.5%", "r²SCAN+rVV10": 447.2, "r²SCAN": 418.6, "PBEsol": 413.1, "LDA": 444.7, "HSE06": 393.3}, {"member": "0%", "r²SCAN+rVV10": 404.0, "r²SCAN": 377.2, "PBEsol": 373.7, "LDA": 404.4, "HSE06": 355.0}, {"member": "+1.5%", "r²SCAN+rVV10": 370.4, "r²SCAN": 344.5, "PBEsol": 343.2, "LDA": 373.5, "HSE06": 326.3}, {"member": "+3%", "r²SCAN+rVV10": 344.3, "r²SCAN": 318.3, "PBEsol": 320.0, "LDA": 351.8, "HSE06": 302.8}], "agreement": {"margin": 2.0, "all methods": {"on_each_member's_sign": {"agree": 5, "disagree": 0}, "on_each_pair's_order": {"agree": 10, "disagree": 0}}, "r²SCAN against r²SCAN+rVV10": {"on_each_member's_sign": {"agree": 5, "disagree": 0}, "on_each_pair's_order": {"agree": 10, "disagree": 0}, "mean_difference": -27.7, "mean_absolute_difference_as_percent_of_the_mean_size": 6.7, "mean_absolute_difference_in_changes_between_members_as_percent_of_their_mean_size": 3.4}, "PBEsol against r²SCAN+rVV10": {"on_each_member's_sign": {"agree": 5, "disagree": 0}, "on_each_pair's_order": {"agree": 10, "disagree": 0}, "mean_difference": -30.9, "mean_absolute_difference_as_percent_of_the_mean_size": 7.5, "mean_absolute_difference_in_changes_between_members_as_percent_of_their_mean_size": 9.1}, "LDA against r²SCAN+rVV10": {"on_each_member's_sign": {"agree": 5, "disagree": 0}, "on_each_pair's_order": {"agree": 10, "disagree": 0}, "mean_difference": 0.64, "mean_absolute_difference_as_percent_of_the_mean_size": 0.9, "mean_absolute_difference_in_changes_between_members_as_percent_of_their_mean_size": 8.0}, "HSE06 against r²SCAN+rVV10": {"on_each_member's_sign": {"agree": 5, "disagree": 0}, "on_each_pair's_order": {"agree": 10, "disagree": 0}, "mean_difference": -49.8, "mean_absolute_difference_as_percent_of_the_mean_size": 12.0, "mean_absolute_difference_in_changes_between_members_as_percent_of_their_mean_size": 12.2}}}, {"quantity": "the barrier to one step of the whole wall, in mJ/m²", "methods_and_checks": ["Plane-wave PAW DFT at 0 K in the DFT code. r²SCAN+rVV10, r²SCAN and PBEsol each have their own structures, and the LDA and HSE06 are single points on the first's, scaled to their own lattices. These barriers are for a periodic cell, and none has been checked against a measurement. In AlN eight defects' effects on one changed by 100% of their mean size, on average, in a cell of twice the area."], "members": [{"member": "−3%", "r²SCAN+rVV10": 94.7, "r²SCAN": 62.0, "PBEsol": 92.3, "LDA": 139.1, "HSE06": 54.9}, {"member": "−1.5%", "r²SCAN+rVV10": 91.3, "r²SCAN": 58.4, "PBEsol": 88.9, "LDA": 137.8, "HSE06": 47.5}, {"member": "0%", "r²SCAN+rVV10": 82.0, "r²SCAN": 50.0, "PBEsol": 78.8, "LDA": 130.1, "HSE06": 33.6}, {"member": "+1.5%", "r²SCAN+rVV10": 67.5, "r²SCAN": 38.4, "PBEsol": 65.0, "LDA": 109.4, "HSE06": 23.9}, {"member": "+3%", "r²SCAN+rVV10": 49.8, "r²SCAN": 24.5, "PBEsol": 47.6, "LDA": 88.7, "HSE06": 6.7}], "agreement": {"margin": 2.0, "all methods": {"on_each_member's_sign": {"agree": 5, "disagree": 0}, "on_each_pair's_order": {"agree": 9, "disagree": 0, "too_close_to_tell": 1}}, "r²SCAN against r²SCAN+rVV10": {"on_each_member's_sign": {"agree": 5, "disagree": 0}, "on_each_pair's_order": {"agree": 10, "disagree": 0}, "mean_difference": -30.4, "mean_absolute_difference_as_percent_of_the_mean_size": 39.4, "mean_absolute_difference_in_changes_between_members_as_percent_of_their_mean_size": 16.5}, "PBEsol against r²SCAN+rVV10": {"on_each_member's_sign": {"agree": 5, "disagree": 0}, "on_each_pair's_order": {"agree": 10, "disagree": 0}, "mean_difference": -2.54, "mean_absolute_difference_as_percent_of_the_mean_size": 3.3, "mean_absolute_difference_in_changes_between_members_as_percent_of_their_mean_size": 1.8}, "LDA against r²SCAN+rVV10": {"on_each_member's_sign": {"agree": 5, "disagree": 0}, "on_each_pair's_order": {"agree": 9, "disagree": 0, "too_close_to_tell": 1}, "mean_difference": 44.0, "mean_absolute_difference_as_percent_of_the_mean_size": 57.0, "mean_absolute_difference_in_changes_between_members_as_percent_of_their_mean_size": 20.2}, "HSE06 against r²SCAN+rVV10": {"on_each_member's_sign": {"agree": 5, "disagree": 0}, "on_each_pair's_order": {"agree": 10, "disagree": 0}, "mean_difference": -43.7, "mean_absolute_difference_as_percent_of_the_mean_size": 56.8, "mean_absolute_difference_in_changes_between_members_as_percent_of_their_mean_size": 15.8}}}]}